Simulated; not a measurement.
{"what": "One Ar atom of 25 eV hits bare monoclinic HfO₂(-111), at 55° from the normal, as an ion from a plasma would", "aimed_at": "point 1 of an evenly scattered sequence, travelling at 198° from the x axis", "series": "Other records change one of the energy, the projectile, the angle, the aim and the surface.", "method": "Born–Oppenheimer dynamics on r²SCAN forces from plane-wave PAW DFT in VASP, at a cutoff of 400 eV, with the PAW files O_GW_new, Hf_sv_GW and Ar_GW, the Γ point, Gaussian smearing of 0.08 eV and no dipole correction. Our script moved the atoms by velocity Verlet, with a varying time step. The slab was relaxed in r²SCAN, to forces of 0.03 eV/Å, and starts at rest, with no thermal or zero-point motion. The Ar arrives as a neutral atom with 25 eV far from the surface, and stands for an ion that has been neutralised on its way in. The atoms at the slab's back are on weak springs, with friction and a mass of at least 16 daltons, so that they take up the shock as a deep solid would. Atoms over 4.6 Å to the side of the first contact have a weaker friction, which takes up what would have spread sideways, unless the projectile has touched them or they're off their sites. Spin-polarised states are tried as atoms come loose. They're also tried every 70 steps while a bond is broken. If a trial's state is lower, and the atom or group that gains the moment is loose, that gets the difference back as motion, having been pulled back by too high a state. Otherwise the difference is lost. Whatever comes clear of the slab is taken out of the cell, and its energy is corrected for the rest of its way by calculating it and the slab apart. The run ends 60 fs after the last atom had 1 eV or was on its way out, or at a limit of time or steps. It goes on for up to 510 fs after the hardest collision while a halogen, or a projectile heavier than He, is driven in and most of the energy is potential, since it may then rebound. If a bond has changed, an atom other than H is over 2 Å from its place, or the slab has gained or lost an atom, it's then relaxed with its back held, which is a sudden quench.", "surface": "The slab was cut from the bulk crystal, with 3 trilayers, of which the lowest is held. Its back is bare and relaxed. For this impact it was thickened by 3.2 Å of its crystal. The cell is Hf₄₈O₉₆, over 131 Å², and 12.0 Å thick. Here only 27 atoms count as its back, and the rest are free.", "known_errors": "This is one trajectory, and no yield or mean. The first collision changes smoothly with the aim and the energy, but what leaves and what damage stays can change wholly with a shift of a few tenths of an Å, as a real surface's vibrations would bring. The surface is undamaged, where one under a plasma is soon disordered. The electrons stay in their ground state, so an ion's neutralisation energy and any heating of the electrons are left out. Along the part of its path that lies no more than 1 Å outside the slab, Lindhard and Scharff's formula puts the projectile's loss to them at 2.4 eV (10% of its energy), which is only a rough guide for so slow an atom, and ignores the slab's gap, which should lessen it. The usual cells' sizes and frictions were tested with the learned potential NEP89 and a ZBL repulsion, on 780 impacts of Ar at 25 to 75 eV on 13 surfaces, against cells of about 800 to 1,500 atoms, which for the amorphous ones were wider but no deeper. The projectile's fate was the same in 97%, and the energy that it kept differed by a mean 0.4% of the impact's. Where either cell lost an atom off its top, both lost as many in about 70%. The counts of broken bonds differed by 28% of their mean. This sort of impact hasn't been checked against measurements.", "depths": "Depths count down from the host's top, which is the highest atom of its own elements in the slab at rest, outside any loose molecule, and are negative above that. Bonds are judged by distance.", "first_atoms_near_the_line_of_flight_in_r²SCAN": [{"atom": "Hf", "depth_Å": 1.18, "off_the_line_by_Å": 1.8, "bonded_to": "6 O", "its_shortest_bond_Å": 2.0, "Bader_charge_e": 2.62}, {"atom": "O", "depth_Å": 0.44, "off_the_line_by_Å": 1.58, "bonded_to": "3 Hf", "its_shortest_bond_Å": 2.08, "Bader_charge_e": -1.32}, {"atom": "O", "depth_Å": 1.97, "off_the_line_by_Å": 1.48, "bonded_to": "4 Hf", "its_shortest_bond_Å": 2.11, "Bader_charge_e": -1.35}, {"atom": "Hf", "depth_Å": 1.43, "off_the_line_by_Å": 0.89, "bonded_to": "7 O", "its_shortest_bond_Å": 1.98, "Bader_charge_e": 2.62}], "outcome_in_r²SCAN": "The Ar is reflected, and keeps 6.46 eV (25.8% of its energy). Nothing else leaves within 235 fs. Once relaxed, atoms of the slab that have moved by over 1 Å: 2 O (the deepest began 0.6 Å beneath the host's top), of which 1 took a like atom's place. The furthest move is 2.78 Å. Bonds between its remaining atoms that are broken: 2 Hf–O. New ones: 3 Hf–O (2.08 to 2.34 Å).", "the_trajectory_in_r²SCAN": {"fs": 235, "steps": 127, "the_projectile's_greatest_depth_Å": -0.47, "its_closest_approaches_Å": {"Hf": 2.01, "O": 1.69}, "what_came_clear": [{"what": "Ar", "through": "the top", "clear_after_fs": 156, "kinetic_energy_far_away_eV": 6.46, "degrees_from_the_normal": 49, "turned_by_degrees": 82, "cost_of_the_rest_of_its_way_when_taken_out_eV": 0.02}], "greatest_kinetic_energy_of_one_of_the_slab's_atoms_eV": {"O": {"in_the_trajectory": 7.86, "from_a_head-on_collision_of_two_free_atoms": 20.42}, "Hf": {"in_the_trajectory": 0.76, "from_a_head-on_collision_of_two_free_atoms": 14.94}}, "where_the_energy_is_at_the_end_eV": {"the_motion_of_all_that_left": 6.46, "the_motion_of_all_that_stayed": 7.28, "potential_energy": 8.56, "taken_up_by_friction": 3.12, "lost_by_the_total's_error": -0.42}, "some_steps": {"columns": ["fs", "the projectile's depth, Å", "its kinetic energy, eV", "its nearest atom, Å", "the slab's kinetic energy, eV", "the potential energy, eV"], "rows": [[1.2, -2.89, 25.03, "O 3.40", 0.0, -0.03], [7.1, -2.51, 25.04, "O 3.16", 0.0, -0.03], [13.0, -2.14, 25.04, "O 3.06", 0.0, -0.03], [18.9, -1.77, 25.04, "O 3.08", 0.0, -0.02], [24.8, -1.4, 24.81, "O 2.65", 0.01, 0.21], [30.8, -1.04, 23.43, "Hf 2.27", 0.05, 1.56], [36.8, -0.74, 20.34, "Hf 2.02", 0.3, 4.42], [43.3, -0.55, 19.16, "O 2.04", 1.11, 4.8], [63.8, -0.54, 10.06, "O 1.69", 5.36, 9.66], [89.1, -1.31, 6.41, "Hf 2.82", 6.72, 11.74], [112.7, -2.19, 6.58, "Hf 3.32", 5.75, 12.1], [147.0, -3.46, 6.48, "O 4.19", 6.74, 10.72], [188.1, null, null, null, 6.97, 9.8], [229.2, null, null, null, 7.68, 8.3]]}}, "the_hardest_collision": {"about": "The step with the greatest force on the projectile, before anything had left. Its potential energy counts from the slab at rest and the projectile far away, and is a single point in each method on r²SCAN's structures.", "fs": 63.8, "depth_Å": -0.54, "nearest_atom": "O", "distance_Å": 1.69, "r²SCAN_force_eV_per_Å": 18.6, "the_projectile's_kinetic_energy_eV": 10.06, "potential_energy_eV": {"r²SCAN": 9.66, "r²SCAN+rVV10": 9.45, "PBEsol": 9.02, "RPBE": 10.52}, "the_methods'_spread": "1.50 eV, which is 6% of the impact's energy"}, "afterwards": {"about": "The slab was relaxed in r²SCAN to forces of 0.07 eV/Å, which can leave a few tenths of an eV of strain. The lasting energy is that of this slab, and of each atom or group that was taken out, relaxed and at rest, over the untouched slab's and the free projectile's. The other methods' are single points on r²SCAN's structures. Each atom's places are those of its periodic image that began nearest the first contact, which needn't be the one that was pushed.", "lasting_energy_eV (negative is downhill)": {"r²SCAN": 1.41, "r²SCAN+rVV10": 1.42, "PBEsol": 1.24, "RPBE": 1.18}, "methods_on_its_sign": "they agree", "starting_places_with_no_like_atom_within_1_Å": "1 O", "the_furthest_moves_of_over_1_Å": ["O from -5.43 -1.54 0.00 to -7.91 -2.63 -0.59", "O from 3.71 -2.53 -0.56 to 2.50 -0.64 0.00"]}, "starting_structure": {"about": "36 atoms at and beneath the first contact, relaxed in r²SCAN. All places are in Cartesian Å, with x and y from the aim, and z from the host's top. The line of flight crosses x = y = 0 at z = 2.00.", "cell": [[11.87, 0.0, 0.0], [-4.945, 11.033, 0.0], [0.0, 0.0, 26.0]], "r²SCAN_gap_on_these_k-points_eV": 4.42, "atoms": ["O 0.83 2.14 0.00", "O 0.17 -5.21 0.00", "O -2.49 -2.45 -0.44", "O 3.78 1.22 -0.44", "O -1.83 4.90 -0.44", "O -1.90 1.15 -0.56", "O 3.71 -2.53 -0.56", "Hf -0.69 3.01 -0.90", "Hf -1.35 -4.34 -0.90", "Hf 4.92 -0.66 -0.90", "O -0.06 -2.66 -0.96", "O 0.60 4.69 -0.96", "O 0.72 -0.34 -1.17", "Hf -1.30 -0.92 -1.18", "Hf 1.92 1.33 -1.43", "Hf -4.34 -2.35 -1.43", "Hf 1.85 -2.13 -1.48", "Hf -3.76 1.55 -1.48", "O -3.33 -0.46 -1.97", "O 2.93 3.22 -1.97", "O 2.27 -4.14 -1.97", "O 3.08 -0.56 -2.18", "O -2.53 3.12 -2.18", "O -3.19 -4.23 -2.18", "O 0.24 2.26 -2.50", "O -1.24 -1.28 -3.14", "O 1.46 -2.20 -3.54", "O -4.14 1.48 -3.54", "O 2.26 1.37 -3.76", "O -4.00 -2.31 -3.76", "Hf -2.99 -0.39 -4.08", "O -1.72 1.22 -4.22", "Hf 2.77 -0.61 -4.30", "Hf 0.22 1.81 -4.49", "Hf -0.30 -2.14 -4.77", "O 0.70 -0.19 -5.07"]}, "run_times": ["r²SCAN relaxation in VASP (144 atoms): 2,528 s on 32 vCPUs (Intel Xeon).", "single points of a free atom or molecule in VASP, in several spin states (r²SCAN) (1 atoms): 32 s on 16 vCPUs (AMD EPYC).", "a leg of a r²SCAN trajectory in VASP, 2 runs (145 atoms): 3,425 to 7,259 s each on 32 vCPUs (AMD EPYC).", "r²SCAN relaxation in VASP, after an impact (144 atoms): 3,117 s on 32 vCPUs (Intel Xeon).", "single points in VASP (r²SCAN, r²SCAN+rVV10, PBEsol, RPBE), 3 runs (144 to 145 atoms): 545 to 798 s each on 32 vCPUs (AMD EPYC, Intel Xeon).", "single points of a free atom or molecule in VASP, in several spin states (r²SCAN, r²SCAN+rVV10, PBEsol, RPBE) (1 atoms): 54 s on 16 vCPUs (AMD EPYC).", "r²SCAN single point in VASP, with Bader's charges by critic2 (144 atoms): 340 s on 32 vCPUs (Intel Xeon)."]}